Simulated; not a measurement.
{"formula": "V16SiC4", "space_group": "C2/m", "property": "Bader charges", "method": {"name": "r²SCAN, with Bader's analysis of the density", "program": "our DFT code", "known_error": "In our tests on over 100 crystals, our DFT code's and VASP's mean charges of an element differed by 0.01 e in the median, and by about 0.3 e at most, in perchlorates, where our DFT code's match a calculation with all the electrons."}, "notes": ["Sites are numbered by element in the order of the structure's list, and are given only where an element's atoms differ by 0.05 e or more.", "A Bader charge is not an oxidation state: in a salt it's usually smaller, and in an alloy it also counts how the atoms share the space.", "Our own script averages the atoms' charges, and gives any maximum of the density on a bond between two like atoms of a non-metal or metalloid to those atoms.", "Electrons between the atoms, as in an electride, count as an atom's unless the density has a maximum there."], "values": {"mean_charges_e": {"V": 0.58, "Si": -1.51, "C": -1.93}, "charges_of_unlike_sites_e": {"V1": 0.48, "V2": 0.81, "V3": 0.47, "V4": 0.54, "V5": 0.62, "V6": 0.53}, "mean_basin_volumes_Å3": {"V": 11.3, "Si": 16.6, "C": 10.8}}, "structure": {"cell": {"a": 10.301, "b": 7.942, "c": 6.643, "beta": 117.51}, "sites": [["V", "4g", 0, 0.3235, 0], ["V", "4i", 0.1122, 0, 0.2225], ["V", "4i", 0.28, 0, 0.7041], ["V", "4i", 0.371, 0, 0.2397], ["V", "8j", 0.1155, 0.2807, 0.4591], ["V", "8j", 0.145, 0.1578, 0.8718], ["Si", "2c", 0, 0, 0.5], ["C", "8j", 0.2112, 0.2254, 0.2203]], "relaxed_in": "r²SCAN", "starting_structure": "a guess, made by putting other elements into another crystal's structure, and relaxing or resizing it with learned potentials"}, "ground_state": {"method": "r²SCAN", "program": "our DFT code", "energy_above_hull_meV_per_atom": 36, "magnetic_order": "none"}, "run_times": {"this_property": ["Our DFT code, r²SCAN single point with Bader charges (21 atoms, 392 k-points): 52 s on 16 vCPUs (AMD EPYC)."]}}